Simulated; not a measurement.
{"series": "Guests on Ge's site in GeSi3 (P-4m2)", "what_changes": "the guest", "about": "These values are gathered from the members' own records, and the series may have further members that aren't given here. A pair of members is compared in the methods that have both. The methods disagree on it if two put it in opposite orders, each by more than any stated margin, and it's otherwise too close to tell if one is within that margin. Signs are counted likewise. A percentage is null where the mean size is within the margin. Agreement between methods doesn't show that they're right.", "quantities": [{"quantity": "the donor level, at which it stops being positive, in eV below the conduction-band bottom", "methods_and_checks": ["Each member is one guest atom in a supercell at one k-point, corrected for the cell's size, and usually by a larger cell in r²SCAN, which in narrow gaps has four. With VASP its structures were searched for in PBEsol and relaxed in r²SCAN, with rVV10 where that is named. The hybrids HSE06 and DD-RSH-CAM, in our DFT code, start mainly from those and from each other's, and r²SCAN's levels are set against HSE06's band edges, so the three aren't independent. Spin–orbit coupling is left out. Where an element has several sites, members may be on different ones. A value that isn't settled is left out, and the members' own records have further doubts. On 104 measured levels r²SCAN was 14% of the gap off on average, which passed our mark. It missed on 3d metals on a site and in Ge. On 105 measured levels HSE06 was 13% of the gap off on average, which passed our mark. It missed on 3d metals on a site, on interstitials and in Ge. On 98 measured levels DD-RSH-CAM was 16% of the gap off on average, which passed our mark. It missed on 3d metals on a site, on interstitials, in Ge, on single acceptors, on interstitial hydrogen and on 3d metals. The tests of the method as it's run here weren't blind: the calculation, and our rules for which values count, were refined after results on those cases had been seen, though nothing was fitted to them. In earlier blind tests against measurement, all three passed our mark on hydrogen and missed it on single donors, and r²SCAN passed it on 3d metals and missed it on single acceptors. A level in the gap is never negative, so the tally of signs says nothing here."], "members": [{"member": "H", "note": "None is counted, though there may be one, in each method."}, {"member": "Li", "note": "None is counted, though there may be one, in r²SCAN.", "HSE06": 0.74}, {"member": "Be", "note": "None is counted, though there may be one, in each method."}, {"member": "B", "note": "None was found in each method."}, {"member": "C", "note": "None was found in each method."}, {"member": "N", "r²SCAN": 0.69, "HSE06": 0.61, "DD-RSH-CAM": 0.6}, {"member": "O", "note": "None was found in each method."}, {"member": "F"}, {"member": "Na", "r²SCAN": 0.65, "HSE06": 0.71, "DD-RSH-CAM": 0.74}, {"member": "Mg", "note": "None was found in each method."}, {"member": "Al", "note": "None was found in each method."}, {"member": "P", "note": "A hydrogen-like model gives it in each method.", "r²SCAN": 0.03, "HSE06": 0.03, "DD-RSH-CAM": 0.03}, {"member": "S", "note": "A spread carrier makes it less sure in HSE06 and DD-RSH-CAM.", "r²SCAN": 0.21, "HSE06": 0.28, "DD-RSH-CAM": 0.32}, {"member": "K", "note": "None is counted, though there may be one, in r²SCAN.", "HSE06": 0.52, "DD-RSH-CAM": 0.42}, {"member": "Sc", "HSE06": 0.79}, {"member": "Ti", "note": "None was found in each method."}, {"member": "V", "note": "None was found in r²SCAN and HSE06. It isn't settled in DD-RSH-CAM."}, {"member": "Cr", "note": "None was found in HSE06. None is counted, though there may be one, in r²SCAN. It isn't settled in DD-RSH-CAM."}, {"member": "Mn", "r²SCAN": 0.74, "HSE06": 0.86, "DD-RSH-CAM": 0.81}, {"member": "Fe", "note": "None is counted, though there may be one, in each method."}, {"member": "Co", "note": "None was found in HSE06 and DD-RSH-CAM.", "r²SCAN": 0.71}, {"member": "Ni", "note": "None was found in HSE06. It isn't settled in DD-RSH-CAM.", "r²SCAN": 0.8}, {"member": "Cu", "note": "None was found in r²SCAN. None is counted, though there may be one, in HSE06 and DD-RSH-CAM."}, {"member": "Zn", "note": "None was found in HSE06. None is counted, though there may be one, in r²SCAN and DD-RSH-CAM."}, {"member": "Ga", "note": "None was found in each method."}, {"member": "As", "note": "It is probably shallower than is given in r²SCAN. A spread carrier makes it less sure in HSE06 and DD-RSH-CAM.", "r²SCAN": 0.04, "HSE06": 0.1, "DD-RSH-CAM": 0.14}, {"member": "Se", "note": "A spread carrier makes it less sure in HSE06 and DD-RSH-CAM.", "r²SCAN": 0.21, "HSE06": 0.29, "DD-RSH-CAM": 0.32}, {"member": "Br", "r²SCAN": 0.21, "HSE06": 0.17, "DD-RSH-CAM": 0.14}, {"member": "Sr", "note": "None is counted, though there may be one, in r²SCAN."}, {"member": "Y", "note": "None is counted, though there may be one, in each method."}, {"member": "Zr", "note": "None was found in each method."}, {"member": "Nb", "r²SCAN": 0.61, "HSE06": 0.65, "DD-RSH-CAM": 0.6}, {"member": "Mo", "note": "None was found in HSE06 and DD-RSH-CAM. None is counted, though there may be one, in r²SCAN."}, {"member": "Ru", "note": "None is counted, though there may be one, in each method."}, {"member": "Rh", "r²SCAN": 0.43, "DD-RSH-CAM": 0.44}, {"member": "Pd", "HSE06": 0.78, "DD-RSH-CAM": 0.73}, {"member": "Ag", "note": "None is counted, though there may be one, in r²SCAN.", "HSE06": 0.65, "DD-RSH-CAM": 0.57}, {"member": "Cd", "note": "None is counted, though there may be one, in each method."}, {"member": "In", "note": "None was found in each method."}, {"member": "Sn", "note": "None was found in each method."}, {"member": "Sb", "note": "A hydrogen-like model gives it in each method.", "r²SCAN": 0.03, "HSE06": 0.03, "DD-RSH-CAM": 0.03}, {"member": "I", "r²SCAN": 0.12, "HSE06": 0.09, "DD-RSH-CAM": 0.06}, {"member": "Ba", "note": "None is counted, though there may be one, in each method."}, {"member": "La", "note": "It is (+1/−1) in HSE06.", "r²SCAN": 0.44, "DD-RSH-CAM": 0.47}, {"member": "Ce", "r²SCAN": 0.45, "DD-RSH-CAM": 0.52}, {"member": "Gd", "note": "It is (+1/−1) in r²SCAN. A spread carrier makes it less sure in HSE06 and DD-RSH-CAM. Its 4f electrons are held in the core.", "r²SCAN": 0.55, "HSE06": 0.76, "DD-RSH-CAM": 0.72}, {"member": "Er", "note": "A spread carrier makes it less sure in DD-RSH-CAM. It isn't settled in r²SCAN and HSE06. Its 4f electrons are held in the core.", "DD-RSH-CAM": 0.63}, {"member": "Hf", "note": "None was found in each method."}, {"member": "Ta", "HSE06": 0.7, "DD-RSH-CAM": 0.57}, {"member": "W", "note": "None was found in each method."}, {"member": "Re", "note": "None was found in each method."}, {"member": "Ir", "r²SCAN": 0.42, "HSE06": 0.47, "DD-RSH-CAM": 0.42}, {"member": "Pt", "r²SCAN": 0.67, "HSE06": 0.78, "DD-RSH-CAM": 0.72}, {"member": "Au", "r²SCAN": 0.6, "HSE06": 0.64, "DD-RSH-CAM": 0.56}, {"member": "Pb", "note": "None was found in each method."}, {"member": "Bi", "note": "It is probably shallower than is given in r²SCAN. A spread carrier makes it less sure in HSE06 and DD-RSH-CAM.", "r²SCAN": 0.08, "HSE06": 0.14, "DD-RSH-CAM": 0.18}]}, {"quantity": "the acceptor level, at which it turns negative, in eV above the valence-band top", "methods_and_checks": ["Each member is one guest atom in a supercell at one k-point, corrected for the cell's size, and usually by a larger cell in r²SCAN, which in narrow gaps has four. With VASP its structures were searched for in PBEsol and relaxed in r²SCAN, with rVV10 where that is named. The hybrids HSE06 and DD-RSH-CAM, in our DFT code, start mainly from those and from each other's, and r²SCAN's levels are set against HSE06's band edges, so the three aren't independent. Spin–orbit coupling is left out. Where an element has several sites, members may be on different ones. A value that isn't settled is left out, and the members' own records have further doubts. On 104 measured levels r²SCAN was 14% of the gap off on average, which passed our mark. It missed on 3d metals on a site and in Ge. On 105 measured levels HSE06 was 13% of the gap off on average, which passed our mark. It missed on 3d metals on a site, on interstitials and in Ge. On 98 measured levels DD-RSH-CAM was 16% of the gap off on average, which passed our mark. It missed on 3d metals on a site, on interstitials, in Ge, on single acceptors, on interstitial hydrogen and on 3d metals. The tests of the method as it's run here weren't blind: the calculation, and our rules for which values count, were refined after results on those cases had been seen, though nothing was fitted to them. In earlier blind tests against measurement, all three passed our mark on hydrogen and missed it on single donors, and r²SCAN passed it on 3d metals and missed it on single acceptors. A level in the gap is never negative, so the tally of signs says nothing here."], "members": [{"member": "H", "r²SCAN": 0.74, "HSE06": 0.63, "DD-RSH-CAM": 0.56}, {"member": "Li", "note": "It isn't settled in r²SCAN.", "HSE06": 0.5, "DD-RSH-CAM": 0.47}, {"member": "Be", "note": "A hydrogen-like model gives it in r²SCAN. It isn't settled in HSE06 and DD-RSH-CAM.", "r²SCAN": 0.03}, {"member": "B", "note": "A hydrogen-like model gives it in each method.", "r²SCAN": 0.03, "HSE06": 0.03, "DD-RSH-CAM": 0.03}, {"member": "C", "note": "None was found in each method."}, {"member": "N", "HSE06": 0.78, "DD-RSH-CAM": 0.69}, {"member": "O", "r²SCAN": 0.81, "HSE06": 0.78, "DD-RSH-CAM": 0.76}, {"member": "F", "r²SCAN": 0.83}, {"member": "Na", "r²SCAN": 0.78, "HSE06": 0.72, "DD-RSH-CAM": 0.67}, {"member": "Mg", "note": "A spread carrier makes it less sure in HSE06 and DD-RSH-CAM.", "r²SCAN": 0.25, "HSE06": 0.42, "DD-RSH-CAM": 0.56}, {"member": "Al", "note": "A hydrogen-like model gives it in r²SCAN. A spread carrier makes it less sure in HSE06 and DD-RSH-CAM.", "r²SCAN": 0.03, "HSE06": 0.18, "DD-RSH-CAM": 0.22}, {"member": "P", "note": "None is counted, though there may be one, in each method."}, {"member": "S", "note": "None is counted, though there may be one, in each method."}, {"member": "K", "r²SCAN": 0.64, "HSE06": 0.57, "DD-RSH-CAM": 0.51}, {"member": "Sc", "r²SCAN": 0.35, "HSE06": 0.25, "DD-RSH-CAM": 0.27}, {"member": "Ti", "note": "None was found in r²SCAN.", "HSE06": 0.78, "DD-RSH-CAM": 0.67}, {"member": "V", "note": "It isn't settled in DD-RSH-CAM.", "r²SCAN": 0.21, "HSE06": 0.1}, {"member": "Cr", "r²SCAN": 0.85, "HSE06": 0.69, "DD-RSH-CAM": 0.6}, {"member": "Mn", "r²SCAN": 0.69, "HSE06": 0.54, "DD-RSH-CAM": 0.48}, {"member": "Fe", "r²SCAN": 0.7}, {"member": "Co"}, {"member": "Ni"}, {"member": "Cu", "r²SCAN": 0.47, "DD-RSH-CAM": 0.45}, {"member": "Zn", "note": "A spread carrier makes it less sure in HSE06 and DD-RSH-CAM. It isn't settled in r²SCAN.", "HSE06": 0.25, "DD-RSH-CAM": 0.29}, {"member": "Ga", "note": "A hydrogen-like model gives it in r²SCAN. A spread carrier makes it less sure in HSE06 and DD-RSH-CAM.", "r²SCAN": 0.03, "HSE06": 0.19, "DD-RSH-CAM": 0.23}, {"member": "As", "note": "None is counted, though there may be one, in each method."}, {"member": "Se", "note": "None is counted, though there may be one, in each method."}, {"member": "Br", "note": "None was found in r²SCAN and HSE06. None is counted, though there may be one, in DD-RSH-CAM."}, {"member": "Sr", "r²SCAN": 0.58, "HSE06": 0.5, "DD-RSH-CAM": 0.5}, {"member": "Y", "note": "A spread carrier makes it less sure in HSE06 and DD-RSH-CAM.", "r²SCAN": 0.14, "HSE06": 0.28, "DD-RSH-CAM": 0.25}, {"member": "Zr", "note": "None was found in each method."}, {"member": "Nb", "r²SCAN": 0.52, "HSE06": 0.52, "DD-RSH-CAM": 0.52}, {"member": "Mo", "note": "None was found in HSE06 and DD-RSH-CAM.", "r²SCAN": 0.9}, {"member": "Ru", "note": "None is counted, though there may be one, in each method."}, {"member": "Rh", "r²SCAN": 0.81, "HSE06": 0.72, "DD-RSH-CAM": 0.7}, {"member": "Pd", "r²SCAN": 0.88, "HSE06": 0.84, "DD-RSH-CAM": 0.84}, {"member": "Ag", "r²SCAN": 0.63, "HSE06": 0.56, "DD-RSH-CAM": 0.57}, {"member": "Cd", "note": "A spread carrier makes it less sure in HSE06 and DD-RSH-CAM. It isn't settled in r²SCAN.", "HSE06": 0.39, "DD-RSH-CAM": 0.42}, {"member": "In", "note": "It is probably shallower than is given in r²SCAN. A spread carrier makes it less sure in HSE06 and DD-RSH-CAM.", "r²SCAN": 0.04, "HSE06": 0.14, "DD-RSH-CAM": 0.18}, {"member": "Sn", "note": "None was found in each method."}, {"member": "Sb", "note": "None is counted, though there may be one, in each method."}, {"member": "I", "note": "None was found in each method."}, {"member": "Ba", "r²SCAN": 0.6, "HSE06": 0.54}, {"member": "La", "note": "It is (+1/−1) in HSE06.", "HSE06": 0.43, "DD-RSH-CAM": 0.42}, {"member": "Ce", "r²SCAN": 0.55, "DD-RSH-CAM": 0.5}, {"member": "Gd", "note": "It is (+1/−1) in r²SCAN. A spread carrier makes it less sure in HSE06 and DD-RSH-CAM. Its 4f electrons are held in the core.", "HSE06": 0.43, "DD-RSH-CAM": 0.39}, {"member": "Er", "note": "A spread carrier makes it less sure in HSE06 and DD-RSH-CAM. It isn't settled in r²SCAN. Its 4f electrons are held in the core.", "HSE06": 0.34, "DD-RSH-CAM": 0.3}, {"member": "Hf", "note": "None was found in each method."}, {"member": "Ta", "r²SCAN": 0.65, "DD-RSH-CAM": 0.6}, {"member": "W", "note": "None was found in DD-RSH-CAM.", "r²SCAN": 0.88, "HSE06": 0.9}, {"member": "Re", "r²SCAN": 0.34, "HSE06": 0.34, "DD-RSH-CAM": 0.31}, {"member": "Ir", "r²SCAN": 0.84, "HSE06": 0.76, "DD-RSH-CAM": 0.74}, {"member": "Pt", "r²SCAN": 0.88, "HSE06": 0.84, "DD-RSH-CAM": 0.85}, {"member": "Au", "HSE06": 0.54, "DD-RSH-CAM": 0.56}, {"member": "Pb", "note": "None was found in each method."}, {"member": "Bi", "note": "None is counted, though there may be one, in each method."}]}, {"quantity": "formation energy from the elements at 0 K, with the Fermi level in mid-gap, in eV", "methods_and_checks": ["The guest comes from its element at 0 K, and any atom that it replaces returns to its own, so no compound limits their chemical potentials. The Fermi level is in the middle of HSE06's gap, and each method has its own lowest charge there. The elements have r²SCAN's structures and magnetic orders in each method, but for weak moments and moves worth under 0.05 eV, and any change that r²SCAN found in a larger supercell is added in each. Unless it's noted otherwise, the r²SCAN and rev-vdW-DF2 values are VASP's, shifted by our DFT code's difference from it on single points in r²SCAN. The HSE06 value comes from the same code and supercells as its levels, with no dispersion forces. The rev-vdW-DF2 value comes from single points in VASP on r²SCAN's structures and spins, at each charge within 0.5 eV of the lowest in r²SCAN. HSE06's and rev-vdW-DF2's formation energies haven't been checked against measurements."], "members": [{"member": "H", "note": "The charge in mid-gap is 0 in r²SCAN, 0 in HSE06, −1 in rev-vdW-DF2.", "r²SCAN": 3.21, "HSE06": 3.38, "rev-vdW-DF2": 2.84}, {"member": "Li", "HSE06": 3.41}, {"member": "Be", "r²SCAN": 1.88, "rev-vdW-DF2": 1.45}, {"member": "B", "HSE06": 0.67, "rev-vdW-DF2": 0.31}, {"member": "C", "r²SCAN": 1.53, "HSE06": 1.6, "rev-vdW-DF2": 1.1}, {"member": "N", "note": "The charge in mid-gap is 0 in r²SCAN, 0 in HSE06, +1 in rev-vdW-DF2.", "r²SCAN": 1.5, "HSE06": 1.76, "rev-vdW-DF2": 1.11}, {"member": "O", "r²SCAN": -0.74, "HSE06": -0.45, "rev-vdW-DF2": -1.22}, {"member": "F", "r²SCAN": -0.3, "HSE06": -0.01, "rev-vdW-DF2": -0.57}, {"member": "Na", "r²SCAN": 3.88, "HSE06": 4.16, "rev-vdW-DF2": 3.49}, {"member": "Mg", "r²SCAN": 2.64, "HSE06": 2.78, "rev-vdW-DF2": 2.42}, {"member": "Al", "r²SCAN": 0.73, "HSE06": 0.71, "rev-vdW-DF2": 0.61}, {"member": "P", "r²SCAN": -0.09, "HSE06": -0.1, "rev-vdW-DF2": -0.11}, {"member": "S", "r²SCAN": 1.24, "HSE06": 1.35, "rev-vdW-DF2": 0.97}, {"member": "K", "note": "The charge in mid-gap is 0 in r²SCAN, 0 in HSE06, +1 in rev-vdW-DF2.", "r²SCAN": 4.6, "HSE06": 4.96, "rev-vdW-DF2": 4.09}, {"member": "Sc", "note": "HSE06's value rests on elemental Sc, and a hybrid is poorly suited to a metal with partly filled d bands.", "r²SCAN": 2.05, "HSE06": 2.05, "rev-vdW-DF2": 2.08}, {"member": "Ti", "note": "HSE06's value rests on elemental Ti, and a hybrid is poorly suited to a metal with partly filled d bands.", "r²SCAN": 2.04, "HSE06": 2.05, "rev-vdW-DF2": 2.14}, {"member": "V", "note": "HSE06's value rests on elemental V, and a hybrid is poorly suited to a metal with partly filled d bands.", "r²SCAN": 2.37, "HSE06": 1.98, "rev-vdW-DF2": 2.65}, {"member": "Cr", "note": "HSE06's value rests on elemental Cr, and a hybrid is poorly suited to a magnetic metal.", "r²SCAN": 2.28, "HSE06": 2.44, "rev-vdW-DF2": 2.33}, {"member": "Mn", "note": "HSE06's value rests on elemental Mn, and a hybrid is poorly suited to a magnetic metal.", "r²SCAN": 1.86, "HSE06": 1.79, "rev-vdW-DF2": 1.96}, {"member": "Fe", "note": "HSE06's value rests on elemental Fe, and a hybrid is poorly suited to a magnetic metal.", "r²SCAN": 2.44, "HSE06": 2.49, "rev-vdW-DF2": 1.7}, {"member": "Co", "note": "HSE06's value rests on elemental Co, and a hybrid is poorly suited to a magnetic metal.", "r²SCAN": 1.83, "HSE06": 1.94, "rev-vdW-DF2": 1.39}, {"member": "Ni", "note": "HSE06's value rests on elemental Ni, and a hybrid is poorly suited to a magnetic metal.", "r²SCAN": 1.58, "HSE06": 1.76, "rev-vdW-DF2": 1.15}, {"member": "Cu", "note": "The charge in mid-gap is 0 in r²SCAN, −1 in HSE06, −1 in rev-vdW-DF2.", "r²SCAN": 2.29, "HSE06": 2.54, "rev-vdW-DF2": 1.91}, {"member": "Zn", "note": "The charge in mid-gap is −2 in r²SCAN, −1 in HSE06, −2 in rev-vdW-DF2.", "r²SCAN": 1.96, "HSE06": 1.96, "rev-vdW-DF2": 1.76}, {"member": "Ga", "r²SCAN": 0.44, "rev-vdW-DF2": 0.42}, {"member": "As", "r²SCAN": 0.09, "HSE06": 0.07, "rev-vdW-DF2": 0.12}, {"member": "Se", "r²SCAN": 1.25, "HSE06": 1.29, "rev-vdW-DF2": 1.11}, {"member": "Br", "r²SCAN": 2.96, "HSE06": 3.09, "rev-vdW-DF2": 2.6}, {"member": "Sr", "r²SCAN": 3.2, "HSE06": 3.43, "rev-vdW-DF2": 2.75}, {"member": "Y", "note": "HSE06's value rests on elemental Y, and a hybrid is poorly suited to a metal with partly filled d bands.", "r²SCAN": 2.3, "HSE06": 2.28, "rev-vdW-DF2": 2.02}, {"member": "Zr", "note": "HSE06's value rests on elemental Zr, and a hybrid is poorly suited to a metal with partly filled d bands.", "r²SCAN": 2.19, "HSE06": 2.31, "rev-vdW-DF2": 2.09}, {"member": "Nb", "note": "The charge in mid-gap is 0 in r²SCAN, 0 in HSE06, +1 in rev-vdW-DF2. HSE06's value rests on elemental Nb, and a hybrid is poorly suited to a metal with partly filled d bands.", "r²SCAN": 3.05, "HSE06": 3.12, "rev-vdW-DF2": 3.06}, {"member": "Mo", "note": "HSE06's value rests on elemental Mo, and a hybrid is poorly suited to a metal with partly filled d bands.", "r²SCAN": 2.76, "HSE06": 2.91, "rev-vdW-DF2": 3.05}, {"member": "Ru", "note": "HSE06's value rests on elemental Ru, and a hybrid is poorly suited to a metal with partly filled d bands.", "r²SCAN": 0.83, "HSE06": 0.8, "rev-vdW-DF2": 0.87}, {"member": "Rh", "note": "The charge in mid-gap is +1 in r²SCAN, 0 in HSE06, +1 in rev-vdW-DF2. HSE06's value rests on elemental Rh, and a hybrid is poorly suited to a metal with partly filled d bands.", "r²SCAN": 0.42, "HSE06": 0.36, "rev-vdW-DF2": 0.38}, {"member": "Pd", "note": "HSE06's value rests on elemental Pd, and a hybrid is poorly suited to a metal with partly filled d bands.", "r²SCAN": 0.99, "HSE06": 0.93}, {"member": "Ag", "r²SCAN": 2.7, "HSE06": 2.95, "rev-vdW-DF2": 2.41}, {"member": "Cd", "r²SCAN": 2.53, "HSE06": 2.71, "rev-vdW-DF2": 2.39}, {"member": "In", "r²SCAN": 1.27, "HSE06": 1.36, "rev-vdW-DF2": 1.4}, {"member": "Sn", "r²SCAN": 0.58, "HSE06": 0.57, "rev-vdW-DF2": 0.61}, {"member": "Sb", "HSE06": 0.61, "rev-vdW-DF2": 0.8}, {"member": "I", "r²SCAN": 3.66, "HSE06": 3.73, "rev-vdW-DF2": 3.28}, {"member": "Ba", "r²SCAN": 3.36, "HSE06": 3.54, "rev-vdW-DF2": 2.89}, {"member": "La", "note": "The charge in mid-gap is +1 in r²SCAN, −1 in HSE06, −1 in rev-vdW-DF2. HSE06's value rests on elemental La, and a hybrid is poorly suited to a metal with partly filled d bands.", "r²SCAN": 2.43, "HSE06": 2.49, "rev-vdW-DF2": 2.23}, {"member": "Ce", "note": "The charge in mid-gap is +1 in r²SCAN, 0 in HSE06, 0 in rev-vdW-DF2. HSE06's value rests on elemental Ce, and a hybrid is poorly suited to a metal with partly filled d bands.", "r²SCAN": 2.45, "HSE06": 1.8, "rev-vdW-DF2": 2.6}, {"member": "Gd", "note": "The 4f electrons of Gd are held in the core, in the metal too, which may move all these values alike by some tenths of an eV. Its 4f electrons are held in the core.", "r²SCAN": 2.39, "HSE06": 2.4, "rev-vdW-DF2": 2.16}, {"member": "Er", "note": "The 4f electrons of Er are held in the core, in the metal too, which may move all these values alike by some tenths of an eV. Its 4f electrons are held in the core.", "r²SCAN": 2.37, "rev-vdW-DF2": 2.13}, {"member": "Hf", "note": "HSE06's value rests on elemental Hf, and a hybrid is poorly suited to a metal with partly filled d bands.", "r²SCAN": 2.37, "HSE06": 2.48, "rev-vdW-DF2": 2.5}, {"member": "Ta", "note": "The charge in mid-gap is 0 in r²SCAN, 0 in HSE06, +1 in rev-vdW-DF2. HSE06's value rests on elemental Ta, and a hybrid is poorly suited to a metal with partly filled d bands.", "r²SCAN": 3.38, "HSE06": 3.48, "rev-vdW-DF2": 3.44}, {"member": "W", "note": "HSE06's value rests on elemental W, and a hybrid is poorly suited to a metal with partly filled d bands.", "r²SCAN": 3.5, "HSE06": 3.73, "rev-vdW-DF2": 3.64}, {"member": "Re", "note": "HSE06's value rests on elemental Re, and a hybrid is poorly suited to a metal with partly filled d bands.", "r²SCAN": 2.61, "HSE06": 2.81, "rev-vdW-DF2": 2.57}, {"member": "Ir", "note": "The charge in mid-gap is +1 in r²SCAN, 0 in HSE06, +1 in rev-vdW-DF2. HSE06's value rests on elemental Ir, and a hybrid is poorly suited to a metal with partly filled d bands.", "r²SCAN": 0.34, "HSE06": 0.48}, {"member": "Pt", "note": "HSE06's value rests on elemental Pt, and a hybrid is poorly suited to a metal with partly filled d bands.", "r²SCAN": 0.17, "HSE06": 0.21, "rev-vdW-DF2": 0.09}, {"member": "Au", "r²SCAN": 1.59, "HSE06": 1.87, "rev-vdW-DF2": 1.44}, {"member": "Pb", "r²SCAN": 1.3, "HSE06": 1.32, "rev-vdW-DF2": 1.51}, {"member": "Bi", "r²SCAN": 1.38, "HSE06": 1.33, "rev-vdW-DF2": 1.47}]}, {"quantity": "its charge with the Fermi level in mid-gap", "methods_and_checks": ["Each member is one guest atom in a supercell at one k-point, corrected for the cell's size, and usually by a larger cell in r²SCAN, which in narrow gaps has four. With VASP its structures were searched for in PBEsol and relaxed in r²SCAN, with rVV10 where that is named. The hybrids HSE06 and DD-RSH-CAM, in our DFT code, start mainly from those and from each other's, and r²SCAN's levels are set against HSE06's band edges, so the three aren't independent. Spin–orbit coupling is left out. Where an element has several sites, members may be on different ones. A value that isn't settled is left out, and the members' own records have further doubts. On 104 measured levels r²SCAN was 14% of the gap off on average, which passed our mark. It missed on 3d metals on a site and in Ge. On 105 measured levels HSE06 was 13% of the gap off on average, which passed our mark. It missed on 3d metals on a site, on interstitials and in Ge. On 98 measured levels DD-RSH-CAM was 16% of the gap off on average, which passed our mark. It missed on 3d metals on a site, on interstitials, in Ge, on single acceptors, on interstitial hydrogen and on 3d metals. The tests of the method as it's run here weren't blind: the calculation, and our rules for which values count, were refined after results on those cases had been seen, though nothing was fitted to them. In earlier blind tests against measurement, all three passed our mark on hydrogen and missed it on single donors, and r²SCAN passed it on 3d metals and missed it on single acceptors. In the tallies, a charge of 0 or two equal charges count as too close to tell."], "members": [{"member": "H", "r²SCAN": 0.0, "HSE06": 0.0, "DD-RSH-CAM": 0.0}, {"member": "Li", "HSE06": 0.0, "DD-RSH-CAM": 0.0}, {"member": "Be", "r²SCAN": -2.0}, {"member": "B", "r²SCAN": -1.0, "HSE06": -1.0, "DD-RSH-CAM": -1.0}, {"member": "C", "r²SCAN": 0.0, "HSE06": 0.0, "DD-RSH-CAM": 0.0}, {"member": "N", "r²SCAN": 0.0, "HSE06": 0.0, "DD-RSH-CAM": 0.0}, {"member": "O", "r²SCAN": 0.0, "HSE06": 0.0, "DD-RSH-CAM": 0.0}, {"member": "F", "r²SCAN": 0.0, "HSE06": 0.0, "DD-RSH-CAM": 0.0}, {"member": "Na", "r²SCAN": 0.0, "HSE06": 0.0, "DD-RSH-CAM": 0.0}, {"member": "Mg", "r²SCAN": -1.0, "HSE06": -1.0, "DD-RSH-CAM": 0.0}, {"member": "Al", "r²SCAN": -1.0, "HSE06": -1.0, "DD-RSH-CAM": -1.0}, {"member": "P", "r²SCAN": 1.0, "HSE06": 1.0, "DD-RSH-CAM": 1.0}, {"member": "S", "r²SCAN": 1.0, "HSE06": 1.0, "DD-RSH-CAM": 1.0}, {"member": "K", "r²SCAN": 0.0, "HSE06": 0.0, "DD-RSH-CAM": 1.0}, {"member": "Sc", "r²SCAN": -1.0, "HSE06": -1.0, "DD-RSH-CAM": -1.0}, {"member": "Ti", "r²SCAN": 0.0, "HSE06": 0.0, "DD-RSH-CAM": 0.0}, {"member": "V", "r²SCAN": -1.0, "HSE06": -1.0}, {"member": "Cr", "r²SCAN": 0.0, "HSE06": 0.0}, {"member": "Mn", "r²SCAN": 0.0, "HSE06": 0.0, "DD-RSH-CAM": 0.0}, {"member": "Fe", "r²SCAN": 0.0, "HSE06": 0.0, "DD-RSH-CAM": 0.0}, {"member": "Co", "r²SCAN": 0.0, "HSE06": 0.0, "DD-RSH-CAM": -1.0}, {"member": "Ni", "r²SCAN": 0.0, "HSE06": 0.0}, {"member": "Cu", "r²SCAN": 0.0, "HSE06": -1.0, "DD-RSH-CAM": 0.0}, {"member": "Zn", "r²SCAN": -2.0, "HSE06": -1.0, "DD-RSH-CAM": -1.0}, {"member": "Ga", "r²SCAN": -1.0, "HSE06": -1.0, "DD-RSH-CAM": -1.0}, {"member": "As", "r²SCAN": 1.0, "HSE06": 1.0, "DD-RSH-CAM": 1.0}, {"member": "Se", "r²SCAN": 1.0, "HSE06": 1.0, "DD-RSH-CAM": 1.0}, {"member": "Br", "r²SCAN": 1.0, "HSE06": 1.0, "DD-RSH-CAM": 1.0}, {"member": "Sr", "r²SCAN": 0.0, "HSE06": 0.0, "DD-RSH-CAM": 0.0}, {"member": "Y", "r²SCAN": -1.0, "HSE06": -1.0, "DD-RSH-CAM": -1.0}, {"member": "Zr", "r²SCAN": 0.0, "HSE06": 0.0, "DD-RSH-CAM": 0.0}, {"member": "Nb", "r²SCAN": 0.0, "HSE06": 0.0, "DD-RSH-CAM": 0.0}, {"member": "Mo", "r²SCAN": 0.0, "HSE06": 0.0, "DD-RSH-CAM": 0.0}, {"member": "Ru", "r²SCAN": 0.0, "HSE06": 0.0, "DD-RSH-CAM": 0.0}, {"member": "Rh", "r²SCAN": 1.0, "HSE06": 0.0, "DD-RSH-CAM": 0.0}, {"member": "Pd", "r²SCAN": 0.0, "HSE06": 0.0, "DD-RSH-CAM": 0.0}, {"member": "Ag", "r²SCAN": 0.0, "HSE06": 0.0, "DD-RSH-CAM": 0.0}, {"member": "Cd", "r²SCAN": -1.0, "HSE06": -1.0, "DD-RSH-CAM": -1.0}, {"member": "In", "r²SCAN": -1.0, "HSE06": -1.0, "DD-RSH-CAM": -1.0}, {"member": "Sn", "r²SCAN": 0.0, "HSE06": 0.0, "DD-RSH-CAM": 0.0}, {"member": "Sb", "r²SCAN": 1.0, "HSE06": 1.0, "DD-RSH-CAM": 1.0}, {"member": "I", "r²SCAN": 1.0, "HSE06": 1.0, "DD-RSH-CAM": 1.0}, {"member": "Ba", "r²SCAN": 0.0, "HSE06": 0.0, "DD-RSH-CAM": 0.0}, {"member": "La", "r²SCAN": 1.0, "HSE06": -1.0, "DD-RSH-CAM": -1.0}, {"member": "Ce", "r²SCAN": 1.0, "HSE06": 0.0, "DD-RSH-CAM": 0.0}, {"member": "Gd", "note": "Its 4f electrons are held in the core.", "r²SCAN": -1.0, "HSE06": -1.0, "DD-RSH-CAM": -1.0}, {"member": "Er", "note": "Its 4f electrons are held in the core.", "r²SCAN": -1.0, "DD-RSH-CAM": -1.0}, {"member": "Hf", "r²SCAN": 0.0, "HSE06": 0.0, "DD-RSH-CAM": 0.0}, {"member": "Ta", "r²SCAN": 0.0, "HSE06": 0.0, "DD-RSH-CAM": 0.0}, {"member": "W", "r²SCAN": 0.0, "HSE06": 0.0, "DD-RSH-CAM": 0.0}, {"member": "Re", "r²SCAN": -1.0, "HSE06": -1.0, "DD-RSH-CAM": -1.0}, {"member": "Ir", "r²SCAN": 1.0, "HSE06": 0.0, "DD-RSH-CAM": 1.0}, {"member": "Pt", "r²SCAN": 0.0, "HSE06": 0.0, "DD-RSH-CAM": 0.0}, {"member": "Au", "r²SCAN": 0.0, "HSE06": 0.0, "DD-RSH-CAM": 0.0}, {"member": "Pb", "r²SCAN": 0.0, "HSE06": 0.0, "DD-RSH-CAM": 0.0}, {"member": "Bi", "r²SCAN": 1.0, "HSE06": 1.0, "DD-RSH-CAM": 1.0}], "agreement": {"all methods": {"on_each_member's_sign": {"agree": 20, "disagree": 1, "too_close_to_tell": 34}, "on_each_pair's_order": {"agree": 712, "disagree": 34, "too_close_to_tell": 732}}, "HSE06 against r²SCAN": {"on_each_member's_sign": {"agree": 20, "disagree": 1, "too_close_to_tell": 32}, "on_each_pair's_order": {"agree": 703, "disagree": 28, "too_close_to_tell": 647}, "mean_difference": -0.0943, "mean_absolute_difference_as_percent_of_the_mean_size": 28.0, "mean_absolute_difference_in_changes_between_members_as_percent_of_their_mean_size": 33.2}, "DD-RSH-CAM against r²SCAN": {"on_each_member's_sign": {"agree": 20, "disagree": 1, "too_close_to_tell": 30}, "on_each_pair's_order": {"agree": 654, "disagree": 30, "too_close_to_tell": 591}, "mean_difference": -0.0392, "mean_absolute_difference_as_percent_of_the_mean_size": 32.0, "mean_absolute_difference_in_changes_between_members_as_percent_of_their_mean_size": 38.7}}}, {"quantity": "the distance from the guest to its nearest atom at that charge, in Å", "methods_and_checks": ["It is VASP's, in the first supercell, after a search in PBEsol, and wasn't checked against measurement. Each functional relaxes from the last one's structure, and stops once it's predicted to gain under 8 meV more (16 in r²SCAN, after its first step), so distances may be a few hundredths of an Å off its own minimum, or still the last one's."], "members": [{"member": "H", "r²SCAN": 1.49}, {"member": "Be", "r²SCAN": 2.19}, {"member": "B", "r²SCAN": 2.07}, {"member": "C", "r²SCAN": 2.0}, {"member": "N", "r²SCAN": 1.85}, {"member": "O", "r²SCAN": 1.68}, {"member": "F", "r²SCAN": 1.66}, {"member": "Na", "r²SCAN": 2.76}, {"member": "Mg", "r²SCAN": 2.5}, {"member": "Al", "r²SCAN": 2.41}, {"member": "P", "r²SCAN": 2.34}, {"member": "S", "r²SCAN": 2.41}, {"member": "K", "r²SCAN": 2.92}, {"member": "Sc", "r²SCAN": 2.59}, {"member": "Ti", "r²SCAN": 2.5}, {"member": "V", "r²SCAN": 2.43}, {"member": "Cr", "r²SCAN": 2.41}, {"member": "Mn", "r²SCAN": 2.39}, {"member": "Fe", "r²SCAN": 2.24}, {"member": "Co", "r²SCAN": 2.23}, {"member": "Ni", "r²SCAN": 2.23}, {"member": "Cu", "r²SCAN": 2.3}, {"member": "Zn", "r²SCAN": 2.32}, {"member": "Ga", "r²SCAN": 2.38}, {"member": "As", "r²SCAN": 2.42}, {"member": "Se", "r²SCAN": 2.5}, {"member": "Br", "r²SCAN": 2.57}, {"member": "Sr", "r²SCAN": 2.97}, {"member": "Y", "r²SCAN": 2.77}, {"member": "Zr", "r²SCAN": 2.53}, {"member": "Nb", "r²SCAN": 2.48}, {"member": "Mo", "r²SCAN": 2.45}, {"member": "Ru", "r²SCAN": 2.31}, {"member": "Rh", "r²SCAN": 2.32}, {"member": "Pd", "r²SCAN": 2.34}, {"member": "Ag", "r²SCAN": 2.44}, {"member": "Cd", "r²SCAN": 2.46}, {"member": "In", "r²SCAN": 2.5}, {"member": "Sn", "r²SCAN": 2.53}, {"member": "Sb", "r²SCAN": 2.56}, {"member": "I", "r²SCAN": 2.72}, {"member": "Ba", "r²SCAN": 3.04}, {"member": "La", "r²SCAN": 2.85}, {"member": "Ce", "r²SCAN": 2.72}, {"member": "Gd", "note": "Its 4f electrons are held in the core.", "r²SCAN": 2.77}, {"member": "Er", "note": "Its 4f electrons are held in the core.", "r²SCAN": 2.74}, {"member": "Hf", "r²SCAN": 2.58}, {"member": "Ta", "r²SCAN": 2.5}, {"member": "W", "r²SCAN": 2.45}, {"member": "Re", "r²SCAN": 2.33}, {"member": "Ir", "r²SCAN": 2.32}, {"member": "Pt", "r²SCAN": 2.34}, {"member": "Au", "r²SCAN": 2.4}, {"member": "Pb", "r²SCAN": 2.56}, {"member": "Bi", "r²SCAN": 2.62}]}]}